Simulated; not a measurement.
{"property": "structure and energy of a dislocation's core", "host": "GaP", "host_structure": "zinc-blende", "dislocation": "perfect 60° dislocation", "burgers_vector": "1/2⟨110⟩, 3.86 Å long", "line": "⟨110⟩", "glide_plane": "{111}", "form": "glide set, with a 5/7 ring and a single period (rings as seen along the line)", "series": "The perfect 60° dislocation by host and by form, and the dislocations of GaP.", "cell": "A periodic cell of 288 atoms, 7.7 Å long along the line, has two straight dislocations of opposite sign. Each lies 19 Å from the nearest other, and the cell was strained to cancel its mean stress, except along the line. They were begun undissociated, and the cell is too small for widely split partials. The two cores are chemically unlike, and can carry opposite charges, which shifts each one's electrostatic potential.", "method": "Plane-wave PAW DFT, at 0 K, with no vibrations or spin–orbit coupling. Every run has a cutoff of 330 eV (the middle of its fade, and below the program's default for many elements) and Gaussian smearing of 0.01 eV. r²SCAN relaxed the structures, at its own lattice. The values in HSE06 and a dielectric-dependent r²SCAN hybrid (10.7% exact exchange, which is 1/ε∞ in r²SCAN) are single points on those. Each supercell's energy follows the DFT code's search for lower electronic states, magnetic ones included. Forces are under 0.005 eV/Å on a 1×1×2 k-mesh that is shifted by a quarter step. The final energies and bands are on Γ-centred meshes, of 1×1×6 in r²SCAN, and 1×1×4 in HSE06 and the dielectric-dependent r²SCAN hybrid.", "search": "Classical potentials, fitted to other crystals of this sort or to this one, relaxed 9527 starts from elasticity, some after heating. DFT relaxed 4 of their low or well-known forms. The learned potential PET-MAD then relaxed 320 random leaps from the lowest, and DFT relaxed 2 of its other forms. Only neutral, stoichiometric cells of this period were tried.", "definition": "Energies are for each Å of one dislocation, as the mean of the two. The excess is over the same atoms in the perfect crystal, and depends on this cell. The core's energy is that less the array's anisotropic elastic energy, such that a lone dipole of width d along x has 2 E_core + 2 K ln(d/b). So it depends on the choice of b as the core's radius. The excess volume is the cell's over the crystal's for the same atoms, at the crystal's length along the line. Forms are compared by the core's energy, with r²SCAN's elastic energies in every method.", "known_errors": "This kind of calculation missed its check against measurements. Only 4 of 11 HSE06 level depths were within a factor of 1.5 (median error 61%), and those of partials in CdTe, ZnSe and GaN, which charge each other in these cells, were 680–850% too deep. r²SCAN matched 9 of 11 imaged forms, no better than guessing, missing AlN's edge and GaN's mixed core. Two spacings in CdTe were 1% and 11% too wide. Energies and bond lengths are unchecked. For the lowest forms of 12 partials and Lomer dislocations, a cell with 1.8 times the atoms changed the core's energy by 0.005 eV/Å (2%) on average, and the array's HSE06 gap by 0.05 eV (5%). Split and metallic cores can change several times as much. In 19 random cases, twice as many leaps from another seed found a lower form twice, by up to 0.015 eV/Å (4%), and once missed the first search's, by 0.07 eV/Å (12%). In 58 tests of r²SCAN, PBEsol and RPBE on small cells, these settings gave forces within 0.5% of those at 600 eV with the default cores.", "excess_energy_eV_per_ang": {"r²SCAN": 1.095, "HSE06": 1.094, "dielectric-dependent r²SCAN hybrid": 1.127}, "agreement": "They span 0.033 eV/Å, or 3% of their mean size.", "in_r²SCAN": {"core_energy_eV_per_ang": 0.36, "elastic_energy_eV_per_ang": 0.736, "prefactor_K_eV_per_ang": 0.518, "excess_volume_ang3_per_ang": 1.2, "crystal": {"lattice_ang": {"a": 5.452}, "stiffness_GPa": {"C11": 142, "C12": 61, "C44": 73}}}, "forms": {"energy_over_r²SCAN's_lowest_form_eV_per_ang": {"glide set, with a 5/7 ring and a single period (rings as seen along the line)": {"r²SCAN": 0.0, "HSE06": 0.0, "dielectric-dependent r²SCAN hybrid": 0.0}, "Ga core: glide set, with a 5/7 ring and a single period; P core: another bonding, which relaxed from the start 'glide set, with a 5/7 ring and its core atoms paired along the line' (rings as seen along the line)": {"r²SCAN": 0.032, "HSE06": 0.03, "dielectric-dependent r²SCAN hybrid": 0.034}, "first core: shuffle set, reconstructed, split or spread over 6 Å; second core: another bonding, which relaxed from the start 'shuffle set, reconstructed', split or spread over 6 Å": {"r²SCAN": 0.171, "HSE06": 0.185, "dielectric-dependent r²SCAN hybrid": 0.187}}, "agreement": "No method puts another form more than 0.005 eV/Å below r²SCAN's lowest.", "starts_that_gave_no_form_of_their_own": {"shuffle set, with a fivefold column": "The two dislocations glided towards each other."}}, "Kohn_Sham_levels": {"about": "In eV above the perfect crystal's valence edge, as the potential at the atoms farthest from the cores places it, and at the mesh's k-points. Each lowest_empty_level includes any fall that r²SCAN finds on a mesh with 3×3 points across the line, which catches valleys away from Γ. They include the shifts from the array's strain. Where has_gap is false, bands overlap or are partly filled. bands has up to four filled and four empty ones that reach into the gap (in a magnetic cell each is one spin's), each as its lowest and highest level, its filling, and at its end nearest mid-gap its shares within 2.3 bonds of the Ga core and the P core (where an even spread gives 0.12).", "r²SCAN": {"crystal's_gap": 1.85, "highest_filled_level": 0.22, "lowest_empty_level": 1.11, "has_gap": true}, "HSE06": {"crystal's_gap": 2.23, "highest_filled_level": 0.28, "lowest_empty_level": 1.51, "has_gap": true, "bands": [[0.03, 0.13, 1.0, 0.08, 0.13], [0.03, 0.28, 1.0, 0.01, 0.79], [1.51, 2.21, 0.0, 0.85, 0.0], [1.75, 2.21, 0.0, 0.11, 0.1], [1.82, 2.34, 0.0, 0.44, 0.02], [2.02, 2.34, 0.0, 0.4, 0.05]]}, "dielectric-dependent r²SCAN hybrid": {"crystal's_gap": 2.35, "highest_filled_level": 0.27, "lowest_empty_level": 1.6, "has_gap": true}}, "structure_in_r²SCAN": {"about": "z is along the line, and y normal to {111}. The atoms nearest to a core are given as element, x, y and z in Å from its middle, and Löwdin charge in e (less the cell's mean). Atoms count as bonded within 1.2 times the crystal's bond, and like ones that share no unlike neighbour within 1.22 times their covalent radii's sum and 1.4 bonds (1.5 if both lack a neighbour). A core is named after the element of most of its oddly bonded atoms.", "cell_ang": [[18.22, -18.98, -0.88], [21.78, 18.98, 0.5], [0.0, 0.0, 7.71]], "Ga core": {"period_ang": 3.86, "in_7.71_ang_of_line": {"rings_of_3_4_5_or_7_atoms": {"5": 2, "7": 6}, "atoms_without_their_four_usual_neighbours": {"Ga bonded to 1 Ga and 2 P": 2, "Ga bonded to 1 Ga and 3 P": 2}}, "shortest_and_longest_bonds_ang": {"Ga–P": [2.28, 2.56], "Ga–Ga": [2.41, 2.41]}, "least_and_greatest_bond_angle_deg": [93, 143], "least_and_greatest_Voronoi_volume_percent_over_the_crystal's": [-6.7, 18.7], "electron's_potential_energy_around_it_over_the_far_atoms'_eV": -0.05, "atoms": ["Ga -0.19 1.04 6.20 0.15", "Ga -0.19 1.04 2.34 0.15", "P -2.10 -0.17 2.08 -0.12", "P -2.10 -0.17 5.94 -0.12", "Ga 2.10 0.86 6.91 -0.02", "Ga 2.10 0.87 3.06 -0.02", "Ga -1.43 -2.48 2.41 0.12", "Ga -1.43 -2.48 6.27 0.12", "P 2.99 -0.14 1.09 -0.09", "P 2.99 -0.14 4.94 -0.09", "P -0.10 -3.12 4.41 -0.13", "P -0.10 -3.12 0.56 -0.13", "P -0.51 3.18 1.50 -0.12", "P -0.51 3.18 5.35 -0.12", "Ga -3.28 0.65 0.11 0.12", "Ga -3.28 0.65 3.96 0.12", "Ga 2.36 -2.46 0.85 0.13", "Ga 2.36 -2.46 4.71 0.13", "P 2.64 3.14 7.10 -0.10", "P 2.64 3.14 3.24 -0.10", "Ga -1.61 3.93 7.30 0.10", "Ga -1.61 3.94 3.45 0.10", "Ga 1.65 3.98 1.34 0.09", "Ga 1.65 3.98 5.20 0.09"]}, "P core": {"period_ang": 3.86, "in_7.71_ang_of_line": {"rings_of_3_4_5_or_7_atoms": {"5": 2, "7": 6}, "atoms_without_their_four_usual_neighbours": {"P bonded to 2 Ga and 1 P": 2, "P bonded to 3 Ga and 1 P": 2}}, "shortest_and_longest_bonds_ang": {"Ga–P": [2.29, 2.52], "P–P": [2.21, 2.21]}, "least_and_greatest_bond_angle_deg": [85, 137], "least_and_greatest_Voronoi_volume_percent_over_the_crystal's": [-7.8, 10.9], "electron's_potential_energy_around_it_over_the_far_atoms'_eV": 0.08, "atoms": ["P 0.81 -0.26 0.27 -0.11", "P 0.81 -0.26 4.12 -0.11", "P -1.09 -0.31 3.00 0.03", "P -1.09 -0.31 6.85 0.03", "Ga -1.99 0.69 1.05 0.10", "Ga -1.99 0.69 4.90 0.10", "Ga 2.76 0.64 3.31 0.10", "Ga 2.76 0.64 7.17 0.10", "Ga 1.33 -2.53 0.39 0.09", "Ga 1.33 -2.53 4.24 0.09", "Ga -1.71 -2.57 2.68 0.09", "Ga -1.71 -2.57 6.53 0.09", "P -1.37 3.03 4.96 -0.11", "P -1.37 3.03 1.11 -0.11", "P -0.76 -3.45 4.56 -0.10", "P -0.76 -3.45 0.71 -0.10", "P 2.32 3.01 7.05 -0.12", "P 2.32 3.01 3.20 -0.12", "Ga 1.06 3.71 1.23 0.14", "Ga 1.06 3.71 5.09 0.14", "P 4.01 -0.12 1.50 -0.13", "P 4.01 -0.12 5.35 -0.13", "P 2.40 -3.31 6.15 -0.10", "P 2.40 -3.31 2.29 -0.10", "P -4.34 -0.03 4.89 -0.12", "P -4.34 -0.03 1.04 -0.12"]}}, "run_times": ["r²SCAN relaxations of a clean dipole's atoms and cell, in the DFT code, 5 runs (288 atoms): 1,134 to 1,415 s each on 16 vCPUs (AMD EPYC).", "r²SCAN band edges of a clean dipole, in the DFT code, 2 runs (288 atoms): 96 to 113 s each on 16 vCPUs (AMD EPYC).", "r²SCAN band edges of a clean dipole, in the DFT code (288 atoms): 34 s on one H200.", "r²SCAN single point of a clean dipole, with a search for lower electronic states, in the DFT code (288 atoms): 24 s on one H100.", "HSE06 single point of a clean dipole, with a search for lower electronic states, in the DFT code (288 atoms): 48 s on one H100.", "dielectric-dependent r²SCAN hybrid single point of a clean dipole, with a search for lower electronic states, in the DFT code (288 atoms): 55 s on one H200.", "a search for other forms of the cores, with the learned potential PET-MAD, 2 runs (288 atoms): 783 to 865 s each on 16 vCPUs (AMD EPYC).", "r²SCAN single point of the perfect supercell, with a search for lower electronic states, in the DFT code (288 atoms): 22 s on one H200.", "HSE06 single point of the perfect supercell, with a search for lower electronic states, in the DFT code (288 atoms): 38 s on one H100.", "dielectric-dependent r²SCAN hybrid single point of the perfect supercell, with a search for lower electronic states, in the DFT code (288 atoms): 58 s on one H200."]}